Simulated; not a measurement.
{"reaction": "Co(CH2CHCH2)(CO)2 + HI → CoH(CH2CHCH2)I(CO)2", "what": "Oxidative addition in the gas: the metal inserts into the I–H bond of HI.", "abbreviations": {"CH2CHCH2": "allyl"}, "about": "One reaction of two uncharged molecules in the gas. The first is a precursor for atomic layer or chemical vapour deposition, a fragment of one or the product of its earlier exchanges, and the other a co-reactant, etchant, by-product or radical that it may meet. Such reactions run where doses overlap, and are only analogues of those on a surface. The reaction was listed by rule, so the same pair may react faster in another way, and its molecules may never have been made. Each is taken as a monomer, though some, such as BH3 and many of Al's, dimerise. Formulas show which atoms are joined, and no multiple bonds.", "method": {"program": "PySCF 2.15.1, in Gaussian basis sets with density fitting. Elements beyond Kr have scalar-relativistic core potentials, and lighter ones no relativity.", "search": "The learned potential OrbMol-v2 searched each molecule's shapes, conformers and spins. It sought the path from random guesses with the bonds half made, and by drawing the free molecules together, and followed each saddle down on both sides. Isomers of one complex are taken to interconvert freely.", "structures": "The lowest few forms of each molecule and the lowest path's saddles were relaxed in ωB97X-D3(BJ), in def2-TZVP with def2-SVP on C and H. So were that path's intermediates, and the reactants' complex and the deepest one where the potential binds them by over 34 kJ/mol, in one whole spin. That functional also gave the harmonic vibrations (by finite differences), the dipoles, the Mayer bond orders and the Hirshfeld charges, whose free atoms are spherical, spin-restricted Hartree–Fock ones.", "energies": "Single points on those structures in def2-TZVPD, with no counterpoise correction. ωB97M-V is the main method, and each molecule has the spin that is lowest in it. Open shells are unrestricted, and so is a singlet saddle, pair's complex or molecule with a partly filled d shell, where ωB97X-D3(BJ) finds that lower. Those states were tested for stability only in that functional, from which the others start. The d⁰ molecules of Cr, Ru and Os were tested too, unless a doubt says otherwise, but are taken as open shells only where all four functionals prefer that by 8 kJ/mol or more, since exact exchange favours it. Other singlet molecules are restricted and untested. r²SCAN has no exact exchange, and usually puts barriers too low. Spin–orbit coupling is left out, but for the levels of free O, OH and halogen atoms, which are from separate first-order PBE0 runs in our DFT code.", "CCSD(T)": "On restricted Hartree–Fock orbitals with a frozen core, in def2-TZVPP, plus MP2's change on going to def2-QZVPP. It isn't extrapolated to a complete basis. Transition metals' outer s and p shells, and the d shells of Ga to Br and In to I, are correlated in these valence bases with no counterpoise correction, which overbinds their saddles and complexes (by up to 26 kJ/mol, or 39%, in a few tests in MP2).", "thermal_terms": "Ideal gases at 1 bar, of rigid rotors with unscaled harmonic vibrations, each in one conformer. The entropy of modes under about 100 cm⁻¹ is damped by Grimme's formula. All the methods share these terms.", "rates": "Transition-state theory from the free reactants over each saddle, with Eckart's tunnelling. That is in series with their meeting, as hard spheres 5 Å across, and with the products' parting, by detailed balance with such a meeting (or for a single product, with its falling apart at kT/h). They're forward rates, in the limit of high pressure, with any complex in a steady state. An error of 10 kJ/mol changes one eightfold at 300 °C. The shared entropies' error can be tenfold too, and isn't in the spread."}, "known_errors": ["Against measurements on small molecules, ωB97M-V missed three of our five marks. Its reaction enthalpies are off by 7 kJ/mol on average (8%) in 27 cases with no transition metal, which passed, and by 20 (24%) in 14 with one, which missed. Its 16 rates of abstraction are off threefold on average, which passed. Its 12 other rates are off twentyfold, and their changes between like cases by 106%, which missed. The worst are its only two of transition metals: Ti(NMe2)4 with NH3 is ten million times too slow, for no known reason, and Fe(CO)4 with H2, which changes spin, 20,000 times too fast. Its 20 activation energies are off by 7 kJ/mol (42%), which missed. In that order CCSD(T), which lacks that Ti case, is off by 6%, 16%, elevenfold, eightfold and 21%. Four more cases have no calculated rate. Nearly all the rates are of silanes and germanes, and none is of Mo, W, Ru, Rh or Ir, nor of an exchange between centres, a silylation, an addition to an oxo or a transfer of O.", "In 47 random cases with a rate, most of them small, a separate search from other random starts gave one over ten times higher in 1 (2%), by 300,000 times, and over ten times lower in 2.", "DFT refines only the potential's lowest saddle for a stage, unless that fails. "], "molecules": {"Co(CH2CHCH2)(CO)2": {"spin": "singlet", "charges_e": ["Co -0.01"], "dipole_D": 2.02, "symmetry_number": 1}, "HI": {"spin": "singlet", "reacting_bonds": ["I–H 1.61 Å, order 0.99"], "charges_e": ["I -0.06"], "dipole_D": 0.51, "symmetry_number": 1}, "CoH(CH2CHCH2)I(CO)2": {"spin": "singlet", "reacting_bonds": ["Co–I 2.60 Å, order 0.77", "Co–H 1.45 Å, order 0.78"], "charges_e": ["Co +0.01"], "dipole_D": 5.07, "symmetry_number": 1}}, "the_parted_bond_in_the_product": "I–H 4.03 Å, order 0.06", "reaction_enthalpy_at_298_K_kJ_mol": {"ωB97M-V": -74.1, "PW6B95-D3(BJ)": -63.5, "PBE0-D3(BJ)": -67.4, "r²SCAN-D4": -73.6, "CCSD(T)": -81.7, "range": "18.2 kJ/mol, 25% of their mean size", "signs": "agree"}, "of_which_zero_point_kJ_mol": 14.2, "reaction_entropy_at_298_K_J_mol_K": -158.5, "ωB97M-V_reaction_free_energy_at_1_bar_kJ_mol": {"100 °C": -14.8, "200 °C": 1.2, "300 °C": 17.1, "400 °C": 33.0}, "paths": [{"whole_spin": "singlet", "tries": 184, "path": "The lowest found. A lower one may exist.", "stages": [{"no_barrier": "On the potential the free reactants can fall together into an intermediate with both the old and the new bonds with no barrier. ωB97X-D3(BJ) single points at 20 places on that approach, from +4 to -29 kJ/mol over those molecules in their lowest spins, show none over 4 kJ/mol, though one between two of them wouldn't show, and that functional and basis tend to bind more than ωB97M-V does."}, {"saddle_between": "an intermediate with both the old and the new bonds and the product, by descents in DFT", "imaginary_mode_cm-1": "110i", "enthalpy_over_the_free_reactants_at_298_K_kJ_mol": {"ωB97M-V": -9.0, "PW6B95-D3(BJ)": -6.2, "PBE0-D3(BJ)": -14.8, "r²SCAN-D4": -27.9, "CCSD(T)": -35.2, "range": "29.0 kJ/mol, 156% of their mean size", "signs": "agree"}, "of_which_zero_point_kJ_mol": 7.2, "entropy_at_298_K_J_mol_K": -156.6, "parting": ["I–H 1.93 Å, order 0.41"], "forming": ["Co–I 2.57 Å, order 0.66", "Co–H 1.52 Å, order 0.49"], "charge_on_the_first_reactants_atoms_e": 0.09, "structure_Å": "Co 0.00 0.00 0.00; C -1.15 -0.93 -1.47; H -1.19 -0.29 -2.36; H -0.97 -1.99 -1.67; C -1.89 -0.56 -0.32; H -2.23 -1.33 0.39; C -1.90 0.81 0.02; H -2.35 1.13 0.97; H -1.90 1.56 -0.77; C 1.35 -1.16 -0.24; O 2.19 -1.90 -0.44; C 0.10 0.07 1.82; O 0.14 0.18 2.95; I 1.18 2.22 -0.54; H 0.35 0.67 -1.32"}]}], "rates": {"°C": [100, 200, 300, 400], "log10_rate_constant_cm3_per_molecule_and_s": {"ωB97M-V": [-13.4, -13.5, -13.5, -13.5], "PW6B95-D3(BJ)": [-13.7, -13.8, -13.8, -13.7], "PBE0-D3(BJ)": [-12.6, -12.8, -13.0, -13.1], "r²SCAN-D4": [-10.7, -11.4, -11.8, -12.1], "CCSD(T)": [-9.9, -10.6, -11.1, -11.5], "range": [3.8, 3.2, 2.7, 2.2]}, "ωB97M-V_log10_chance_per_collision": [-3.8, -3.9, -4.0, -4.1], "ωB97M-V_limited_at_300_°C_by": "a saddle", "ωB97M-V_tunnelling_factor_at_the_highest_saddle": [1.0, 1.0, 1.0, 1.0]}, "doubts": ["A single product has to lose its energy in collisions, so at a reactor's low pressure the rate can be far lower, or the product may fall apart in another way.", "Some of these results are doubtful; see the notes after them."], "notes_on_the_results": {"doubts": ["CCSD(T) is unsure for Co(CH2CHCH2)(CO)2, whose T1 diagnostic is 0.052.", "CCSD(T) is unsure for CoH(CH2CHCH2)I(CO)2, whose T1 diagnostic is 0.046.", "In ωB97X-D3(BJ) CoH(CH2CHCH2)I(CO)2 has a triplet form at least 112 kJ/mol lower, in which a new C–H bond has formed and a ligand has left the Co, so it may not last.", "CCSD(T) is unsure for the singlet saddle, whose T1 diagnostic is 0.048.", "Its highest saddle lies below the free reactants in electronic energy, where transition-state theory overstates the rate.", "The product's values are for its lowest isomer, whose new ligands are 167° apart. The path may end in a higher isomer that has them side by side, and no way between the two was sought."]}, "run_times": ["search over shapes, conformers and spins, with the learned potential OrbMol-v2, 3 runs (2 to 15 atoms): 7 to 80 s each on 4 vCPUs (AMD EPYC, Intel Xeon).", "ωB97X-D3(BJ) relaxations and vibrations, and single points in four functionals, in PySCF, 2 runs (13 to 15 atoms): 1,079 to 3,239 s each on 8 vCPUs (AMD EPYC).", "ωB97X-D3(BJ) relaxations and vibrations, and single points in four functionals, in PySCF (2 atoms): 11 s on 4 vCPUs (AMD EPYC).", "search for a reaction's path, with the learned potential OrbMol-v2, 2 runs (15 atoms): 324 to 523 s each on 16 vCPUs (AMD EPYC, Intel Xeon).", "ωB97X-D3(BJ) single points along a path, in PySCF (15 atoms): 1,261 s on 8 vCPUs (Intel Xeon).", "ωB97X-D3(BJ) saddle search and vibrations, and single points in four functionals, in PySCF (15 atoms): 3,007 s on 8 vCPUs (AMD EPYC).", "ωB97X-D3(BJ) relaxation of a complex, its vibrations, and single points in four functionals, in PySCF (15 atoms): 2,032 s on 8 vCPUs (Intel Xeon).", "CCSD(T) in a triple-zeta basis, and MP2 in that and a quadruple-zeta one, in PySCF, 2 runs (15 atoms): 6,600 to 8,459 s each on 32 vCPUs (AMD EPYC).", "CCSD(T) in a triple-zeta basis, and MP2 in that and a quadruple-zeta one, in PySCF (13 atoms): 3,425 s on 16 vCPUs (AMD EPYC).", "CCSD(T) in a triple-zeta basis, and MP2 in that and a quadruple-zeta one, in PySCF (2 atoms): 5 s on 4 vCPUs (AMD EPYC)."]}